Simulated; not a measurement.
{"material": "Fm-3m CaF₂(110) on Fddd Sc₂Se₃(001)", "family": "junctions of semiconductors and insulators", "design": {"substrate": "Sc2Se3", "film": "CaF2", "fit": 1}, "method": "One abrupt interface between two stoichiometric slabs in vacuum, at 0 K, with the film strained to the substrate. Indices are on the axes of each space group's standard setting. Each crystal was relaxed beforehand in r²SCAN+rVV10 in VASP. The learned potential PET-MAD ranked its faces and endings, and with D3 chose the arrangement, and but for magnetic metals and some other magnets set the film's thinning and inner displacements and each slab's far face, which DFT holds as they are. r²SCAN+rVV10 in our DFT code (PAW, 480 eV, dipole correction) relaxed up to 6 Å on each side of the interface, and the same atoms of each slab alone, for up to three pairs of endings. The values are those of the pair with the highest work of separation less the cost of its two cuts, which is the potential's less what the bare slabs gain in DFT. Band edges are those of the unstrained bulk crystals in HSE06, plus any spin–orbit shift from r²SCAN in VASP, lined up by the atoms' potentials in each slab's middle, and followed to the interface along any field there.", "check_against_measurements": {"summary": "The valence offsets were compared with published measurements on 103 pairs, whatever face was measured, and the conduction offsets on 40, many of them derived from measured gaps. They were 0.91 and 0.93 eV off (root mean square). Half of the valence offsets were within 0.38 eV, but 19 missed by over 1 eV, and the worst by 3.9 eV. Sorted afterwards, those with a face that is said to be made neutral by a partly filled plane, or with a warning of a field, did no better than predicting no change, and those with a gap of over 6 eV were about 1.2 eV off. The work and the dipole are unchecked. About a fifth of the library was added after this comparison: most of its magnets, ordered alloys and semimetals, every crystal of over 24 atoms, and those with Pr, Nd or a noble gas.", "properties": {"valence offset": {"bar": "missed, with a mean error in a change of 0.92 eV, against a bar of 0.35 and 1.76 for predicting no change", "least_change_taken_as_resolved": "0.95 eV"}, "conduction offset": {"bar": "missed, with a mean error in a change of 0.70 eV, against a bar of 0.35 and 1.42 for predicting no change", "least_change_taken_as_resolved": "0.95 eV"}}}, "known_limit": "Our DFT code often warns that a k-mesh, which is shifted off Γ, lacks the crystal's symmetry. For 107 bulk crystals with that warning, the HSE06 gaps were within 0.1 eV of VASP's. Its effect on the slabs is untested.", "warnings": ["Nothing tests how far the two crystals would react in time, or whether this interface could be grown. Other faces, endings or oxygen contents can give very different values."], "caution": "Some of these results are doubtful; see the notes after them.", "substrate": {"formula": "Sc2Se3", "space_group": "Fddd", "lattice_lengths_A": [7.689, 10.84, 23.003], "face": "(001)", "cells_in_the_ending": 1, "outer_planes_before_relaxing": "ScSe₂, Sc₂Se₂ at 1.9 Å", "on_the_relaxed_bare_face": "each element's outermost atom lies at a depth of 0.0 Å for Se and 0.3 Å for Sc", "hse06_gap_eV": 1.25, "r2scan_rvv10_gap_without_spin_orbit_coupling_eV": 0.9, "spin_orbit_coupling_included": true, "bare_ionisation_energy_eV": 5.45, "bare_electron_affinity_eV": 4.2}, "film": {"formula": "CaF2", "space_group": "Fm-3m", "lattice_lengths_A": [5.427, 5.427, 5.427], "face": "(110)", "cells_in_the_ending": 1, "outer_planes_before_relaxing": "CaF₂, CaF₂ at 1.9 Å", "on_the_relaxed_bare_face": "each element's outermost atom lies at a depth of 0.0 Å for F and 0.2 Å for Ca", "note": "The lattice lengths are the unstrained crystal's, and the bare levels the strained film's.", "hse06_gap_eV": 9.49, "r2scan_rvv10_gap_without_spin_orbit_coupling_eV": 7.94, "spin_orbit_coupling_included": false, "bare_ionisation_energy_eV": 8.78, "bare_electron_affinity_eV": -0.72}, "fit": "2 cells of CaF₂(110) on 1 of Sc₂Se₃(001), with [1-12] along [110], in 41.7 Å² and 100 atoms; the film is strained by +0.2% and −0.1% in the plane and +0.0% along its normal", "values": {"valence_offset_eV": -5.19, "conduction_offset_eV": 3.05, "work_of_separation_J_per_m2": 0.8, "shortest_distance_across_A": 1.97, "interface_dipole_eV": -1.87, "alignment": "straddling (type I), with the lower conduction edge in Sc₂Se₃ and the higher valence edge in Sc₂Se₃"}, "standard_errors": {}, "definitions": {"valence_offset_eV": "The film's valence edge less the substrate's.", "conduction_offset_eV": "The film's conduction edge less the substrate's.", "work_of_separation_J_per_m2": "The energy to part the interface into two relaxed slabs, with the film still strained.", "shortest_distance_across_A": "The shortest distance between an atom of the substrate and one of the film.", "interface_dipole_eV": "How far joining raises the film's levels against the substrate's, from where a common vacuum level puts them."}, "search": ["the learned potential PET-MAD, with D3's dispersion, relaxed 32 placings, and has a work of separation of 0.95 J/m² for this one", "Sc₂Se₃ ends, before relaxing and in one cell of its face, in ScSe₂, Sc₂Se₂ at 1.9 Å", "CaF₂ ends, before relaxing and in one cell of its face, in CaF₂, CaF₂ at 1.9 Å"], "other_endings": [], "bonding": "shortest distance across 1.97 Å (F–Sc, the film's atom first); contacts within 1.17 times their covalent radii and 0.7 Å of both atoms' shortest: F–Sc 2.4 per nm² at 1.97 Å, Ca–Se 4.8 per nm² at 2.92–2.96 Å", "structure": {"cell_A": [[6.645, 0.0, 0.0], [2.197, 6.271, 0.0], [0.0, 0.0, 56.0]], "symbols": "Sc Se Se Sc Se Se Sc Se Se Sc Sc Se Se Sc Se Se Sc Se Se Sc Sc Se Se Sc Se Se Sc Se Se Sc Sc Se Se Sc Se Se Sc Se Se Sc Ca F F Ca F F Ca F F Ca F F Ca F F Ca F F Ca F F Ca F F Ca F F Ca F F Ca F F Ca F F Ca F F Ca F F Ca F F Ca F F Ca F F Ca F F Ca F F Ca F F", "substrate_atoms": 40, "positions_from_the_learned_potential_A": [[4.42, 3.14, 7.82], [6.49, 4.61, 7.45], [2.34, 1.65, 7.45], [7.74, 3.14, 9.31], [5.55, 1.52, 9.46], [3.29, 4.76, 9.46], [3.32, 0.01, 9.32], [2.23, 1.61, 11.27], [6.62, 4.67, 11.27], [4.42, 3.14, 11.36], [7.74, 3.14, 13.22], [3.31, 4.67, 13.24], [5.53, 1.6, 13.24], [6.64, 0.0, 15.1], [6.64, 4.69, 15.13], [2.2, 1.58, 15.13], [4.42, 3.14, 15.15], [5.57, 1.55, 17.01], [3.28, 4.72, 17.01], [7.74, 3.14, 17.04], [0.0, 0.0, 18.97], [2.18, 1.58, 18.99], [6.66, 4.69, 18.99], [3.32, 0.0, 20.85], [3.3, 4.72, 20.88], [5.54, 1.55, 20.88], [1.1, 3.14, 20.9], [6.63, 4.74, 22.76], [2.21, 1.53, 22.76], [8.84, 6.27, 22.79], [3.32, 0.01, 24.71], [5.52, 1.54, 24.69], [3.33, 4.74, 24.69], [4.41, 3.12, 26.61], [2.24, 1.55, 26.63], [6.65, 4.67, 26.57], [0.02, 0.02, 26.63], [3.36, 4.73, 28.45], [5.51, 1.58, 28.42], [5.61, 6.17, 28.43], [6.08, 4.16, 48.36], [1.59, 3.33, 48.54], [6.14, 1.85, 48.55], [4.98, 1.02, 46.69], [4.97, 3.37, 46.59], [7.19, 4.95, 46.59], [6.08, 4.16, 44.67], [1.65, 3.38, 44.71], [6.09, 1.81, 44.71], [4.98, 1.03, 42.78], [4.97, 3.38, 42.78], [7.18, 4.94, 42.78], [6.08, 4.16, 40.86], [1.65, 3.38, 40.86], [6.08, 1.81, 40.86], [4.98, 1.03, 38.94], [4.97, 3.38, 38.94], [7.18, 4.94, 38.94], [6.08, 4.16, 37.02], [1.65, 3.38, 37.02], [6.08, 1.81, 37.02], [4.99, 1.02, 35.14], [4.96, 3.36, 35.13], [7.19, 4.94, 35.12], [6.07, 4.15, 33.28], [1.61, 3.53, 33.01], [6.14, 1.85, 33.26], [5.02, 1.17, 31.36], [5.12, 3.4, 31.36], [6.22, 5.69, 30.22], [1.66, 1.02, 48.36], [3.82, 0.2, 48.54], [3.92, 4.98, 48.55], [2.75, 4.16, 46.69], [0.54, 0.23, 46.59], [2.77, 1.81, 46.59], [1.66, 1.02, 44.67], [3.88, 0.24, 44.71], [3.86, 4.94, 44.71], [2.75, 4.16, 42.78], [0.55, 0.24, 42.78], [2.76, 1.81, 42.78], [1.66, 1.03, 40.86], [3.87, 0.24, 40.86], [3.86, 4.94, 40.86], [2.75, 4.16, 38.94], [0.55, 0.24, 38.94], [2.76, 1.81, 38.94], [1.66, 1.03, 37.02], [3.87, 0.24, 37.02], [3.86, 4.94, 37.02], [2.75, 4.17, 35.13], [0.56, 0.24, 35.08], [2.75, 1.83, 34.98], [1.66, 1.01, 33.08], [3.97, 0.19, 33.12], [3.93, 4.95, 33.24], [3.02, 4.11, 31.33], [0.28, 0.0, 31.44], [2.81, 1.86, 31.21]], "relaxed_positions_A": [[4.42, 3.14, 7.82], [6.49, 4.61, 7.45], [2.34, 1.65, 7.45], [7.74, 3.14, 9.31], [5.55, 1.52, 9.46], [3.29, 4.76, 9.46], [3.32, 0.01, 9.32], [2.23, 1.61, 11.27], [6.62, 4.67, 11.27], [4.42, 3.14, 11.36], [7.74, 3.14, 13.22], [3.31, 4.67, 13.24], [5.53, 1.6, 13.24], [6.64, 0.0, 15.1], [6.64, 4.69, 15.13], [2.2, 1.58, 15.13], [4.42, 3.14, 15.15], [5.57, 1.55, 17.01], [3.28, 4.72, 17.01], [7.74, 3.14, 17.04], [0.0, 0.0, 18.97], [2.18, 1.58, 18.99], [6.66, 4.69, 18.99], [3.32, 0.0, 20.85], [3.3, 4.72, 20.88], [5.54, 1.55, 20.88], [1.1, 3.14, 20.9], [6.63, 4.74, 22.76], [2.21, 1.53, 22.76], [8.84, 6.27, 22.79], [3.32, -0.01, 24.69], [5.52, 1.53, 24.71], [3.32, 4.73, 24.72], [4.41, 3.1, 26.61], [2.25, 1.53, 26.66], [6.65, 4.65, 26.57], [0.02, 0.0, 26.63], [3.36, 4.72, 28.47], [5.5, 1.56, 28.45], [5.61, 6.13, 28.42], [6.06, 4.18, 48.35], [1.58, 3.36, 48.53], [6.13, 1.87, 48.54], [4.96, 1.05, 46.68], [4.95, 3.39, 46.58], [7.17, 4.97, 46.58], [6.06, 4.18, 44.66], [1.64, 3.4, 44.69], [6.07, 1.83, 44.69], [4.96, 1.05, 42.77], [4.96, 3.4, 42.77], [7.17, 4.97, 42.77], [6.06, 4.19, 40.85], [1.63, 3.4, 40.85], [6.07, 1.83, 40.85], [4.96, 1.05, 38.93], [4.96, 3.4, 38.93], [7.17, 4.97, 38.93], [6.06, 4.19, 37.01], [1.63, 3.4, 37.01], [6.07, 1.83, 37.01], [4.98, 1.05, 35.1], [4.94, 3.39, 35.14], [7.17, 4.96, 35.14], [6.06, 4.19, 33.27], [1.61, 3.58, 33.05], [6.14, 1.89, 33.29], [4.99, 1.19, 31.34], [5.09, 3.42, 31.41], [6.11, 5.75, 30.29], [1.64, 1.04, 48.35], [3.8, 0.22, 48.53], [3.91, 5.0, 48.54], [2.74, 4.18, 46.68], [0.53, 0.26, 46.58], [2.75, 1.83, 46.58], [1.64, 1.05, 44.66], [3.86, 0.27, 44.69], [3.85, 4.97, 44.69], [2.74, 4.19, 42.77], [0.54, 0.27, 42.77], [2.75, 1.83, 42.77], [1.64, 1.05, 40.85], [3.86, 0.27, 40.85], [3.84, 4.97, 40.85], [2.74, 4.19, 38.93], [0.54, 0.27, 38.93], [2.75, 1.83, 38.93], [1.64, 1.05, 37.01], [3.86, 0.27, 37.01], [3.84, 4.97, 37.01], [2.74, 4.2, 35.09], [0.54, 0.26, 35.1], [2.73, 1.85, 35.02], [1.64, 1.04, 33.09], [3.96, 0.22, 33.15], [3.93, 4.98, 33.26], [3.0, 4.15, 31.3], [0.22, 0.01, 31.53], [2.79, 1.91, 31.31]], "largest_force_eV_per_A": 0.058}, "notes_on_the_results": {"warnings": ["The joined cell has rearranged, moving an atom of F in CaF₂ by 1.6 Å, and another search could end elsewhere.", "The crystals have begun to react or mix, and the values include that. These atoms have lost at least half of their shortest bonds to their own crystal, and are bonded to the other: 1 F of CaF₂ (from Ca to Sc)."]}, "run_times": ["structure search with the learned potential PET-MAD and D3 (100 atoms): 163 s on 16 vCPUs (AMD EPYC).", "r²SCAN+rVV10 potentials and edges of a bulk crystal in our DFT code, 2 runs (3 to 20 atoms): 9 s each on 16 vCPUs (AMD EPYC, Intel Xeon).", "HSE06 band edges of a bulk crystal in our DFT code (20 atoms): 35 s on 60 vCPUs (AMD EPYC).", "HSE06 band edges of a bulk crystal in our DFT code (3 atoms): 5 s on 16 vCPUs (Intel Xeon).", "r²SCAN+rVV10 relaxation of a slab in our DFT code, 3 runs (40 to 100 atoms): 84 to 827 s each on 16 vCPUs (AMD EPYC).", "r²SCAN+rVV10 single point of a slab in our DFT code, 3 runs (40 to 100 atoms): 41 to 173 s each on 16 vCPUs (AMD EPYC)."]}